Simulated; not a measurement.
{"property": "energy of a planar fault in a random alloy", "host": "Ag", "host_structure": "fcc", "alloy": "Ag(1−x)Mg(x) at x = 0.167", "fault": "midpoint of the slip by 1/6[1 1 -2] on (1 1 1)", "series": ["The midpoint of the slip by 1/6[1 1 -2] on (1 1 1) in fcc Ag(1−x)Mg(x)"], "definition": "The energy is the excess over the same cell before it slips, for each unit of area. The midpoint lies at or near the top of the slip's barrier. It's the mean over six planes, each slipped in turn, with no atoms changing places, and so with no segregation. The alloy is taken as random, in the host's structure, and needn't be stable so.", "method": "r²SCAN, with plane waves and PAW, in a leaning periodic cell of 72 atoms with no vacuum, and one fault in its 14 Å. The cell is a special quasirandom one of our own making, with as many guests in each plane, annealed so that their pairs, and the changes in those on slipping, are near a random alloy's. Its volume and atoms were relaxed. After each slip the atoms and the cell's height relaxed again, with each atomic plane's centre held sideways. The plane waves faded out smoothly about a cutoff of 420 eV, with Gaussian smearing of 0.2 eV, and energies are taken to zero width. It was relaxed on 3×3×2 k-points, and its energy is on 6×6×4. The DFT code's search for lower electronic states ran on each final structure, on the coarser mesh, and included magnetic ones. PBEsol and RPBE repeated every slip as single points on r²SCAN's structures, at 330 and 330 eV. The structures were scaled by 0.988 for PBEsol and 1.026 for RPBE, which brings the pure host to that functional's own volume. There is no spin–orbit coupling, and no vibration or temperature. r²SCAN took 3 such cells, from different seeds, and the energy is their mean. The other methods took the first alone, and add r²SCAN's change from that to the mean. The details below are the first's.", "known_errors": "The energy of slip hasn't been checked against measurements. Denser k-meshes moved three metallic alloys' energies by about 2 mJ/m² or less, which is up to a third of a small one. Six pure metals in this short cell were within 3 mJ/m² of their own records, which is 16% for Ag. Dilute cells from different seeds can be alike, and then understate the error. ", "fault_energy_mJ_per_m2": {"r2SCAN": 93.7, "PBEsol": 104, "RPBE": 77.9}, "agreement": "The methods agree on the sign. They span 26.1, or 28% of their mean size.", "by_cell_r2SCAN_mJ_per_m2": [94.8, 93.8, 92.7], "by_slip_mJ_per_m2": {"r2SCAN": [85.7, 88.1, 95.3, 101, 95.0, 103], "PBEsol": [98.4, 93.4, 110, 110, 104, 113], "RPBE": [71.8, 70.1, 82.0, 84.8, 78.9, 86.1]}, "standard_deviation_of_single_slips_r2SCAN_mJ_per_m2": 6.9, "at_the_fault_r2SCAN": {"on_the_coarser_mesh_mJ_per_m2": 84.4, "expansion_along_the_normal_ang": 0.07, "bonds_across_a_plane": {"Ag–Ag": {"count": 17.0, "mean_ang": 2.86}, "Ag–Mg": {"count": 8.2, "mean_ang": 2.929}, "Mg–Mg": {"count": 1.0, "mean_ang": 3.138}}}, "before_the_slip_r2SCAN": {"a_ang": 4.118, "a_over_the_host's": 1.0032, "bonds_in_the_cell": {"Ag–Ag": {"count": 299.0, "mean_ang": 2.915}, "Ag–Mg": {"count": 122.0, "mean_ang": 2.893}, "Mg–Mg": {"count": 11.0, "mean_ang": 3.085}}, "mean_bader_charges_e": {"Ag": -0.31, "Mg": 1.54}, "cell_ang": [[8.736, -5.044, 0.0], [0.0, 10.087, 0.0], [0.0, 0.0, 14.266]], "atoms_ang": ["Ag 1.441 0.841 1.186", "Ag 2.909 3.350 1.189", "Ag 4.345 0.826 1.191", "Ag 5.832 3.383 1.187", "Ag 7.277 0.860 1.180", "Ag -0.008 8.425 1.193", "Ag 1.460 5.888 1.185", "Mg 2.879 -1.693 1.343", "Ag 4.372 5.877 1.205", "Ag 5.802 -1.664 1.204", "Mg 7.272 -4.171 1.045", "Ag -0.020 3.379 1.174", "Ag 2.886 1.688 3.577", "Ag 4.370 4.198 3.564", "Ag 5.820 1.663 3.556", "Mg 7.274 4.106 3.607", "Ag 0.003 6.719 3.561", "Ag 1.428 -0.817 3.610", "Ag 2.880 6.717 3.604", "Ag 4.342 -0.809 3.619", "Mg 5.721 -3.284 3.599", "Ag 7.280 -0.840 3.570", "Ag -0.107 1.642 3.507", "Ag 1.445 4.191 3.539", "Ag -0.004 0.015 5.959", "Mg 1.355 2.564 5.847", "Ag 2.886 0.047 6.005", "Mg 4.436 2.517 5.935", "Ag 5.825 0.002 5.954", "Ag 7.291 2.512 5.959", "Ag -0.004 5.056 5.944", "Ag 1.458 7.578 5.967", "Ag 2.907 5.021 5.936", "Ag 4.343 -2.513 5.967", "Ag 5.821 5.046 5.928", "Ag 7.255 -2.525 5.932", "Mg 1.433 0.856 8.386", "Ag 2.894 3.329 8.265", "Ag 4.364 0.831 8.340", "Ag 5.838 3.354 8.326", "Ag 7.290 0.847 8.334", "Ag 0.043 8.398 8.326", "Ag 1.467 5.861 8.325", "Mg 2.970 -1.770 8.359", "Ag 4.385 5.845 8.324", "Ag 5.832 -1.671 8.302", "Ag 7.295 -4.215 8.297", "Ag -0.006 3.349 8.310", "Ag 2.927 1.677 10.697", "Mg 4.336 4.131 10.681", "Ag 5.846 1.681 10.716", "Ag 7.293 4.201 10.672", "Ag 0.038 6.730 10.707", "Ag 1.495 -0.867 10.691", "Ag 2.972 6.686 10.728", "Ag 4.393 -0.860 10.729", "Mg 5.922 -3.324 10.594", "Ag 7.296 -0.818 10.693", "Ag 0.027 1.678 10.705", "Ag 1.461 4.193 10.694", "Ag 0.009 0.002 13.048", "Ag 1.450 2.548 13.085", "Mg 2.886 0.097 13.047", "Ag 4.382 2.529 13.087", "Ag 5.808 -0.001 13.089", "Ag 7.299 2.536 13.071", "Ag 0.006 5.078 13.073", "Ag 1.525 7.602 13.114", "Ag 2.916 5.035 13.085", "Mg 4.418 -2.584 13.108", "Ag 5.818 5.045 12.999", "Ag 7.282 -2.489 13.037"]}, "run_times": ["r²SCAN relaxation of the perfect crystal, in the DFT code (1 atoms): 11 s on 8 vCPUs (AMD EPYC).", "r²SCAN relaxation and single point of the perfect alloy, in the DFT code, 3 runs (72 atoms): 971 to 1,401 s each on 16 vCPUs (AMD EPYC 9755).", "r²SCAN relaxation and single point of the alloy, slipped on one plane, in the DFT code, 18 runs (72 atoms): 458 to 2,673 s each on 16 vCPUs (AMD EPYC, AMD EPYC 9755, Intel Xeon).", "PBEsol search for the perfect crystal's volume, in the DFT code (1 atoms): 5 s on 8 vCPUs (AMD EPYC).", "PBEsol single points on r²SCAN's structures, in the DFT code, 7 runs (72 atoms): 195 to 638 s each on 16 vCPUs (AMD EPYC, AMD EPYC 9755, Intel Xeon).", "RPBE search for the perfect crystal's volume, in the DFT code (1 atoms): 6 s on 8 vCPUs (AMD EPYC).", "RPBE single points on r²SCAN's structures, in the DFT code, 7 runs (72 atoms): 154 to 512 s each on 16 vCPUs (AMD EPYC, AMD EPYC 9755, AMD EPYC 9R45, Intel Xeon, Intel Xeon 6975P-C)."]}